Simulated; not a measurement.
{"property": "local vibrational modes of a defect", "host": "zircon, ZrSiO₄", "formula": "ZrSiO4", "defect": "P on a site of Si", "symbol": "P_Si", "charge": "-1", "space_group_of_the_host": "I4_1/amd", "series": ["Local modes of an atom on a site of Si in zircon, ZrSiO₄", "Local modes of P_Si in zircon, ZrSiO₄, by charge", "Local modes of P_Si(-1) across hosts"], "method": "Every value is calculated by DFT, and not measured, in the plane-wave PAW program VASP 6.6.1, and is in the meta-GGA r²SCAN unless it's under another method's name. The cell has 96 sites, on the lattice of r²SCAN in our DFT code, with one mean-value k-point, a cutoff of 500 eV and the PAW files O_GW_new, P_GW, Si and Zr_sv_GW. Its charge has a uniform background, and its forces no correction for that. Each run began with a rough one in PBEsol, from neutral atoms, whose mismatch in charge can set off a BRMIX warning there. The form and spin that it starts from were the lowest at this charge in HSE06, in a search of many sites, shapes and spins in our DFT code, on an earlier build, in which this charge is stable for some Fermi levels. That leaves out states whose carrier spreads into the host's bands. Such a search misses a lower form in about 4% of cases. r²SCAN relaxed that start, and moved the light atom (P#1) by ±0.02 Å along three axes. The other force constants began as the perfect supercell's in r²SCAN, with guessed springs for new bonds. Those that a local mode needs were then calculated, by further moves along it, until at least 95% of it lay along calculated moves. That analysis is by our own code. To compare methods, the screened hybrid HSE06 and the GGAs PBEsol and RPBE were each set to relax the defect in that cell, and to move one light atom there along its stiffest axis. All keep that one lattice. Each method's own would change its values. There is no dispersion term, spin–orbit coupling, temperature or zero-point expansion of the lattice.", "lab_check": "For modes of heavier atoms, r²SCAN passed a check against 45 measured lines in semiconductors, with none in an oxide. It found no mode for one. Its harmonic values of the rest were 2.0% off on average and 9% at worst, and its changes between defects in one host were 8% off, with the right sign in 269 of the 270 that were over 3%. HSE06 was about 2% off, and PBEsol and RPBE 3 to 4% too low. Over both H and heavier atoms, 45 isotope shifts were 4.6% off. Most of the measured lines were read in abstracts, reviews and tables, and no mode in a gap of the host's bands was among them.", "known_error": "In 95 defects in oxides, nitrides and other crystals with wide gaps, a cell of about twice this size changed local modes by 0.5% on average and 2.6% at most, but for one that relaxed otherwise. A 2×2×2 k-mesh changed those of about 120 defects by 0.2% on average and 3% at most. Harder PAW files at 950 eV changed 115 defects' modes by 0.5% on average and 7% at most. Moving every atom changed three defects' by at most 0.2%. A mode near a band's edge can count as local in one cell and not in another, and one can be missed if it's weakly localised, above all in a gap, or if it lies mostly on a displaced neighbour. Under 1,000 cm⁻¹ HSE06's values, which come from its forces, are now and then rough. ", "definitions": "A local mode here lies outside the perfect crystal's phonon bands (over 1% above their top, or in a gap and 2.5% clear of them), and has at least 30% of its kinetic energy on the light atoms and their neighbours. The defect's other atoms may have modes of their own, which are given apart, and only where they were calculated and lie over 2% above the bands. The point group is that of the atoms within about 3 Å of the defect, to 0.05 Å. Modes that it makes degenerate are given as one, at their mean, since the cell's shape and its k-points can split them, and can lower the point group too. Wavenumbers are harmonic unless they're called anharmonic, and are for each element's commonest isotope. Whether a mode shows in infrared absorption or Raman scattering isn't calculated. A light atom's force constants and own wavenumbers are with every other atom held, along its three principal axes, and aren't lines of a spectrum. Its quartiles are those of the wavenumbers among which its kinetic energy along that axis is shared once all atoms move. Inside the host's bands these are rough, since they rest mostly on the perfect crystal's force constants, and are no sharp lines. A small v is a vacancy.", "structure_in_r²SCAN": {"shape": "One P lies between the sites, with 3 O at 1.56 to 1.59 Å and 1 Si at 2.32 Å. A 4-fold site of Si is empty, 1.10 Å from the P.", "point_group": "Cs", "atoms_Å": {"P#1": "0.000 0.000 0.000", "O#2": "0.000 0.221 -1.546", "O#3": "-1.184 -0.877 0.590", "O#4": "1.183 -0.878 0.590", "Si#5": "0.000 2.106 0.968"}, "largest_force_left_eV/Å": 0.008}, "electrons_in_r²SCAN": {"net_spin_μB": 0, "least_gap_within_one_spin_at_the_k_point_eV": 3.4, "energies_of_other_net_spins_above_it_unrelaxed_eV": {"2 μB": 3.75}}, "top_of_the_host's_phonon_bands_in_r²SCAN": "1104 cm⁻¹, from the force constants of a perfect cell of 180 sites. Those lack the long-range field of the longest longitudinal optical waves, which may lie higher, or in a gap. Without that field a gap among the optical bands can also close, and a mode in it then isn't listed.", "local_modes": "In r²SCAN none was found about P#1, whose motion is shared among the host's own modes, or only weakly localised.", "light_atoms_in_r²SCAN": [{"atom": "P#1", "neighbours_Å": {"O#2": 1.562, "O#4": 1.587, "O#3": 1.587, "Si#5": 2.317}, "principal_axes": [{"axis": "0.00 -0.44 0.90", "force_constant_eV/Å²": 60.3, "own_wavenumber_cm⁻¹": 727, "quartiles_cm⁻¹": [370, 600, 980]}, {"axis": "1.00 0.00 0.00", "force_constant_eV/Å²": 38.8, "own_wavenumber_cm⁻¹": 584, "quartiles_cm⁻¹": [250, 430, 850]}, {"axis": "0.00 0.90 0.44", "force_constant_eV/Å²": 36.3, "own_wavenumber_cm⁻¹": 565, "quartiles_cm⁻¹": [240, 460, 670]}]}], "own_wavenumber_of_P#1_along_its_stiffest_axis": {"by_method_cm⁻¹": {"r²SCAN": 727, "HSE06": 737, "PBEsol": 703, "RPBE": 705}, "methods'_range_as_%_of_their_mean": 4.6}, "bonds_by_method_Å": {"mean from P#1 to O#2, O#4 and O#3": {"r²SCAN": 1.579, "HSE06": 1.577, "PBEsol": 1.592, "RPBE": 1.593}}, "host_crystal": {"primitive_cell_Å": ["3.3114 3.3114 2.9940", "-3.3114 -3.3114 2.9940", "3.3114 -3.3114 -2.9940"], "supercell_matrices": {"96 sites": [[2, 0, 0], [0, 2, 0], [0, 0, 2]]}}, "run_times": ["r²SCAN relaxation, force constants and local modes, in VASP, in the small cell (96 atoms): 4,324 s on 16 vCPUs (AMD EPYC).", "HSE06 relaxation and displacements, in VASP, in the small cell (96 atoms): 4,758 s on 32 vCPUs (Intel Xeon).", "PBEsol relaxation and displacements, in VASP, in the small cell (96 atoms): 606 s on 16 vCPUs (Intel Xeon).", "RPBE relaxation and displacements, in VASP, in the small cell (96 atoms): 854 s on 16 vCPUs (Intel Xeon).", "r²SCAN single point at another spin, in VASP, in the small cell (96 atoms): 434 s on 16 vCPUs (AMD EPYC)."]}